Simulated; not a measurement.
{"material": "P6/mmm YSi₂(10-10) on P6₃/mmc Na₃As(10-11)", "family": "metals on semiconductors and insulators", "design": {"substrate": "Na3As", "film": "YSi2 P6/mmm", "fit": 1}, "method": "One abrupt interface between two stoichiometric slabs in vacuum, at 0 K, with the film strained to the substrate. Indices are on the axes of each space group's standard setting. Each crystal was relaxed beforehand in r²SCAN+rVV10 in VASP. The learned potential PET-MAD ranked its faces and endings, and with D3 chose the arrangement, and but for magnetic metals and some other magnets set the film's thinning and inner displacements and each slab's far face, which DFT holds as they are. r²SCAN+rVV10 in our DFT code (PAW, 480 eV, dipole correction) relaxed up to 6 Å on each side of the interface, and the same atoms of each slab alone, for up to three pairs of endings. The values are those of the pair with the highest work of separation less the cost of its two cuts, which is the potential's less what the bare slabs gain in DFT. Band edges are those of the unstrained bulk crystals in HSE06, plus any spin–orbit shift from r²SCAN in VASP, lined up by the atoms' potentials in each slab's middle, and followed to the interface along any field there.", "check_against_measurements": {"summary": "The barriers were compared with published measurements on 249 pairs, whatever face was measured and with a pair's two barriers related by its measured gap, and were 0.45 eV off for electrons and 0.53 for holes (root mean square), with the largest misses on wide gaps. Their differences between two substrates under one metal beat predicting none, though for electrons only narrowly without the gaps of over 5 eV, but those between two metals on one substrate didn't: they were 0.44 eV off against 0.38, though 70% of those measured at 0.2 eV or more had the right sign. The works were compared with those of 62 pairs, mostly from liquid drops on ceramics or glass and then raised by 28% (the median by which the solid metals' calculated surface energies exceed their liquids' measured surface tensions), and were 0.76 J/m² too high on average, most of all on nitrides, SiC and diamond, and their differences were worse than predicting none (1.04 against 0.54 J/m²). The dipole is unchecked. Where two metals' barriers were calculated to differ by 0.65 eV or more, the measured difference was typically a third of that, so a ranking of metals is the calculation's, and may not hold in real contacts. The 25 electron barriers that were calculated at 0.6 eV or less, with 1.5 eV or more for holes, were 0.5 eV too low on average. About a fifth of the library was added after this comparison: most of its magnets, ordered alloys and semimetals, every crystal of over 24 atoms, and those with Pr, Nd or a noble gas. Eleven electron barriers with those metals, seven of them Cr's, were then 0.77 eV off, or 0.43 without Cr on BN, which was 2.2 eV too low. Three more were stopped unfinished.", "properties": {"electron barrier": {"bar": "missed, with an error in a change of substrate of 0.63 eV, against a bar of 0.40 and 1.31 for predicting no change", "least_change_taken_as_resolved": "0.65 eV"}, "hole barrier": {"bar": "missed, with an error in a change of substrate of 0.80 eV, against a bar of 0.40 and 1.71 for predicting no change", "least_change_taken_as_resolved": "0.8 eV"}}, "failed": {"a barrier's change between two metals on one substrate": "an error of 0.44 eV, against a bar of 0.40 and 0.38 for predicting no change", "work of separation": "an error in a change of 1.04 J/m², against a bar of 0.45 and 0.54 for predicting no change"}}, "known_limit": "Against measurements of liquid metals on crystals with a gap, this method's works of separation did worse than predicting no change. They are those of ideal, clean faces, and can be many times the measured ones, above all on diamond, SiC and nitrides.", "warnings": ["Nothing tests how far the two crystals would react in time, or whether this interface could be grown. Other faces, endings or oxygen contents can give very different values."], "caution": "Some of these results are doubtful; see the notes after them.", "substrate": {"formula": "Na3As", "space_group": "P6_3/mmc", "lattice_lengths_A": [5.011, 5.011, 8.929], "face": "(10-11)", "cells_in_the_ending": 1, "outer_planes_before_relaxing": "Na, Na₂ at 0.6 Å, As at 1.3 Å, As at 1.9 Å", "on_the_relaxed_bare_face": "each element's outermost atom lies at a depth of 0.0 Å for Na and 1.1 Å for As", "hse06_gap_eV": 0.72, "r2scan_rvv10_gap_without_spin_orbit_coupling_eV": 0.69, "spin_orbit_coupling_included": true, "bare_ionisation_energy_eV": 2.95, "bare_electron_affinity_eV": 2.23}, "film": {"formula": "YSi2", "space_group": "P6/mmm", "lattice_lengths_A": [4.067, 4.067, 3.975], "face": "(10-10)", "cells_in_the_ending": 1, "outer_planes_before_relaxing": "Si, Y at 1.2 Å, Si at 2.3 Å", "on_the_relaxed_bare_face": "each element's outermost atom lies at a depth of 0.0 Å for Si and 1.1 Å for Y", "note": "The lattice lengths are the unstrained crystal's, and the bare levels the strained film's.", "bare_work_function_eV": 4.68}, "fit": "9 cells of YSi₂(10-10) on 3 of Na₃As(10-11), with [1-219] along [1-10-1], in 149.2 Å² and 252 atoms; the film is strained by +4.7% and −2.0% in the plane and −1.4% along its normal", "values": {"electron_barrier_eV": -0.08, "hole_barrier_eV": 0.8, "work_of_separation_J_per_m2": 0.82, "shortest_distance_across_A": 2.36, "interface_dipole_eV": 2.53}, "standard_errors": {"electron_barrier_eV": 0.2, "hole_barrier_eV": 0.2, "interface_dipole_eV": 0.2}, "definitions": {"electron_barrier_eV": "The substrate's conduction edge less the Fermi level.", "hole_barrier_eV": "The Fermi level less the substrate's valence edge.", "work_of_separation_J_per_m2": "The energy to part the interface into two relaxed slabs, with the film still strained.", "shortest_distance_across_A": "The shortest distance between an atom of the substrate and one of the film.", "interface_dipole_eV": "How far joining raises the film's levels against the substrate's, from where a common vacuum level puts them.", "standard_errors": "Rough allowances for tied endings, a field in a slab, charge in r²SCAN's bands or a semimetal's gap on the k-mesh. They aren't statistical, and leave out the method's own error."}, "search": ["the learned potential PET-MAD, with D3's dispersion, relaxed 32 placings of 2 pairs of endings, and has a work of separation of 0.87 J/m² for this one", "Na₃As ends, before relaxing and in one cell of its face, in Na, Na₂ at 0.6 Å, As at 1.3 Å, As at 1.9 Å", "YSi₂ ends, before relaxing and in one cell of its face, in Si, Y at 1.2 Å, Si at 2.3 Å"], "other_endings": ["in the same DFT with Na₃As ending in Na, Na₂ at 1.3 Å, As at 2.0 Å, As at 2.6 Å, which ranks 0.15 J/m² behind: electron barrier 0.26 eV, hole barrier 0.46 eV, dipole +2.29 eV and work of separation 0.70 J/m², with a bare ionisation energy of 2.85 eV for Na₃As and Si–As nearest across (its joined cell's furthest atom, of Si, moved 1.86 Å; less sure, for a rearranged joined cell)"], "bonding": "shortest distance across 2.36 Å (Si–As, the film's atom first); contacts within 1.17 times their covalent radii and 0.7 Å of both atoms' shortest: Si–As 1.3 per nm² at 2.36–2.45 Å, Y–As 0.7 per nm² at 2.84 Å, Si–Na 8.0 per nm² at 2.85–3.23 Å, Y–Na 5.4 per nm² at 3.41–3.73 Å", "structure": {"cell_A": [[-7.516, -9.927, 0.0], [7.516, -9.927, 0.0], [0.0, 0.0, 50.4]], "symbols": "Na Na Na As As Na Na Na Na Na Na As As Na Na Na Na Na Na As As Na Na Na Na Na Na As As Na Na Na Na Na Na As As Na Na Na Na Na Na As As Na Na Na Na Na Na As As Na Na Na Na Na Na As As Na Na Na Na Na Na As As Na Na Na Na Na Na As As Na Na Na Na Na Na As As Na Na Na Na Na Na As As Na Na Na Na Na Na As As Na Na Na Na Na Na As As Na Na Na Na Na Na As As Na Na Na Na Na Na As As Na Na Na Na Na Na As As Na Na Na Na Na Na As As Na Na Na Si Y Si Si Y Si Si Y Si Si Y Si Si Y Si Si Y Si Si Y Si Si Y Si Si Y Si Si Y Si Si Y Si Si Y Si Si Y Si Si Y Si Si Y Si Si Y Si Si Y Si Si Y Si Si Y Si Si Y Si Si Y Si Si Y Si Si Y Si Si Y Si Si Y Si Si Y Si Si Y Si Si Y Si Si Y Si Si Y Si Si Y Si Si Y Si Si Y Si Si Y Si Si Y Si Si Y Si", "substrate_atoms": 144, "positions_from_the_learned_potential_A": [[0.0, -5.62, 6.83], [5.0, -12.7, 6.96], [-0.0, -19.58, 7.09], [-0.0, -8.2, 7.97], [-0.01, -2.91, 8.35], [5.02, -10.69, 9.27], [-2.51, -7.39, 9.07], [-0.0, -5.53, 9.89], [-2.51, -3.62, 10.28], [-0.0, -1.59, 11.04], [-0.0, -8.21, 11.08], [-2.51, -6.21, 11.71], [5.01, -10.86, 12.36], [-2.51, -8.87, 13.0], [-0.0, -5.58, 13.01], [-2.51, -3.59, 13.65], [0.0, -1.66, 14.32], [-0.0, -9.6, 14.96], [-2.51, -6.31, 14.97], [0.0, -4.32, 15.61], [-2.51, -8.96, 16.26], [0.0, -6.97, 16.9], [-2.51, -3.68, 16.91], [-0.0, -1.69, 17.55], [0.0, -9.69, 18.22], [-2.51, -7.7, 18.87], [-0.0, -4.41, 18.87], [5.01, -12.35, 19.52], [-0.0, -7.07, 20.17], [-2.51, -5.08, 20.81], [-0.0, -1.79, 20.82], [-0.0, -9.72, 21.46], [-2.51, -7.79, 22.13], [-0.0, -5.8, 22.77], [5.01, -12.44, 22.78], [0.0, -0.52, 23.42], [-2.51, -5.15, 24.1], [0.02, -3.14, 24.71], [0.0, -9.8, 24.67], [-2.52, -7.82, 25.44], [-0.02, -5.92, 25.81], [-2.54, -3.93, 26.8], [-0.06, -0.53, 26.67], [0.1, -8.47, 27.16], [0.01, -3.18, 27.86], [4.83, -11.05, 28.82], [-2.2, -8.54, 28.84], [0.15, -5.9, 28.89], [-2.5, -15.54, 6.83], [-5.02, -12.7, 6.96], [-2.51, -9.65, 7.09], [5.01, -8.2, 7.97], [-2.51, -12.83, 8.35], [-5.0, -10.69, 9.27], [2.5, -7.39, 9.07], [-2.51, -15.46, 9.89], [2.5, -3.62, 10.28], [-2.51, -11.51, 11.04], [5.01, -8.21, 11.08], [2.51, -6.21, 11.71], [-5.01, -10.86, 12.36], [2.51, -8.87, 13.0], [-2.51, -15.51, 13.01], [2.51, -3.59, 13.65], [-2.51, -11.59, 14.32], [5.01, -9.6, 14.96], [2.51, -6.31, 14.97], [-2.51, -14.24, 15.61], [2.51, -8.96, 16.26], [5.01, -6.97, 16.9], [2.51, -3.68, 16.91], [-2.51, -11.62, 17.55], [5.01, -9.69, 18.22], [2.51, -7.7, 18.87], [-2.51, -14.34, 18.87], [-5.01, -12.35, 19.52], [5.01, -7.07, 20.17], [2.51, -5.08, 20.81], [-2.51, -11.71, 20.82], [5.01, -9.72, 21.46], [2.51, -7.79, 22.13], [-2.51, -15.73, 22.77], [-5.01, -12.44, 22.78], [-2.51, -10.45, 23.42], [2.53, -5.08, 24.2], [-2.49, -13.12, 24.59], [5.01, -9.76, 24.63], [2.49, -7.79, 25.47], [-2.48, -15.98, 25.74], [2.65, -4.07, 27.07], [-2.56, -10.58, 26.64], [5.05, -8.5, 27.2], [-2.48, -12.95, 28.47], [-5.17, -11.2, 28.93], [2.51, -8.26, 28.91], [-2.45, -16.04, 28.97], [2.51, -15.54, 6.83], [-0.01, -12.7, 6.96], [2.5, -9.65, 7.09], [-5.01, -8.2, 7.97], [2.5, -12.83, 8.35], [0.01, -10.69, 9.27], [-0.0, -17.32, 9.07], [2.5, -15.46, 9.89], [-0.0, -13.55, 10.28], [2.51, -11.51, 11.04], [-5.01, -8.21, 11.08], [0.0, -16.14, 11.71], [-0.0, -10.86, 12.36], [0.0, -18.8, 13.0], [2.51, -15.51, 13.01], [-0.0, -13.52, 13.65], [2.51, -11.59, 14.32], [-5.01, -9.6, 14.96], [-0.0, -16.23, 14.97], [2.51, -14.24, 15.61], [-0.0, -18.89, 16.26], [-5.01, -6.97, 16.9], [-0.0, -13.61, 16.91], [2.51, -11.62, 17.55], [-5.01, -9.69, 18.22], [-0.0, -17.63, 18.87], [2.51, -14.34, 18.87], [0.0, -12.35, 19.52], [-5.01, -7.07, 20.17], [0.0, -15.0, 20.81], [2.51, -11.71, 20.82], [-5.01, -9.72, 21.46], [0.0, -17.72, 22.13], [2.51, -15.73, 22.77], [-0.0, -12.44, 22.78], [2.51, -10.45, 23.42], [-0.04, -15.06, 24.14], [2.43, -13.1, 24.75], [-5.01, -9.88, 24.7], [0.05, -17.78, 25.39], [2.42, -15.86, 25.87], [-0.12, -14.0, 27.01], [2.56, -10.53, 26.57], [-4.91, -8.6, 27.22], [2.44, -13.24, 27.88], [0.21, -11.12, 28.62], [0.17, -18.03, 28.79], [-4.3, -6.15, 28.75], [1.17, -9.3, 43.57], [0.76, -12.06, 42.49], [3.69, -12.62, 41.29], [2.43, -10.97, 40.13], [2.01, -13.72, 38.93], [2.43, -10.97, 37.81], [1.18, -9.31, 36.68], [0.75, -12.07, 35.56], [3.6, -12.67, 34.34], [2.33, -11.07, 33.16], [1.95, -13.54, 30.64], [2.44, -10.73, 30.91], [-1.34, -5.99, 43.57], [-1.75, -8.75, 42.49], [1.19, -9.31, 41.29], [-0.07, -7.66, 40.13], [-0.49, -10.41, 38.93], [-0.07, -7.66, 37.81], [-1.33, -6.0, 36.68], [-1.75, -8.78, 35.58], [1.23, -9.35, 34.38], [-0.11, -7.71, 33.33], [-0.51, -10.42, 32.08], [-0.11, -7.74, 31.05], [3.67, -12.61, 43.57], [3.26, -15.37, 42.49], [-1.32, -6.0, 41.29], [-2.58, -4.35, 40.13], [-3.0, -7.1, 38.93], [-2.58, -4.35, 37.81], [3.68, -12.62, 36.68], [3.26, -15.36, 35.57], [-1.4, -6.0, 34.37], [-2.59, -4.34, 33.16], [-3.04, -7.11, 32.14], [-2.47, -4.37, 30.8], [4.51, -7.1, 43.57], [4.1, -9.85, 42.49], [7.03, -10.41, 41.29], [5.77, -8.76, 40.13], [5.35, -11.52, 38.93], [5.77, -8.76, 37.81], [4.52, -7.1, 36.68], [4.13, -9.89, 35.56], [-0.23, -0.78, 34.23], [5.9, -8.84, 33.36], [5.26, -11.45, 32.16], [5.73, -8.75, 31.05], [2.0, -3.79, 43.57], [1.59, -6.55, 42.49], [4.53, -7.1, 41.29], [3.27, -5.45, 40.13], [2.85, -8.21, 38.93], [3.27, -5.45, 37.81], [2.01, -3.8, 36.68], [1.55, -6.51, 35.57], [4.54, -7.1, 34.38], [3.2, -5.34, 33.35], [2.88, -8.17, 32.25], [3.14, -5.48, 31.05], [7.01, -10.41, 43.57], [-0.91, -3.24, 42.49], [2.02, -3.79, 41.29], [0.76, -2.14, 40.13], [0.34, -4.9, 38.93], [0.76, -2.14, 37.81], [7.02, -10.41, 36.68], [-0.94, -3.25, 35.57], [1.75, -3.47, 34.19], [0.72, -2.16, 31.85], [0.38, -5.04, 32.19], [-0.59, -3.04, 30.14], [-2.17, -11.51, 43.57], [-2.58, -14.27, 42.49], [0.35, -14.82, 41.29], [-0.91, -13.17, 40.13], [-1.33, -15.93, 38.93], [-0.91, -13.17, 37.81], [-2.16, -11.52, 36.68], [-2.58, -14.27, 35.55], [0.28, -14.71, 34.34], [-0.9, -13.16, 32.87], [-1.31, -15.97, 32.14], [-1.08, -13.31, 30.43], [-4.68, -8.2, 43.57], [-5.09, -10.96, 42.49], [-2.15, -11.51, 41.29], [-3.41, -9.86, 40.13], [-3.83, -12.62, 38.93], [-3.42, -9.86, 37.81], [-4.67, -8.21, 36.68], [-5.06, -10.96, 35.6], [-2.06, -11.61, 34.33], [-3.42, -9.9, 33.34], [-3.78, -12.65, 31.98], [-3.46, -9.85, 31.07], [0.33, -14.82, 43.57], [-0.08, -17.58, 42.49], [-4.66, -8.2, 41.29], [1.6, -16.48, 40.13], [-6.34, -9.31, 38.93], [1.6, -16.48, 37.81], [0.34, -14.83, 36.68], [-0.05, -17.59, 35.58], [-4.69, -8.15, 34.38], [1.61, -16.32, 33.28], [-6.31, -9.22, 32.14], [1.56, -16.45, 31.03]], "relaxed_positions_A": [[0.0, -5.62, 6.83], [5.0, -12.7, 6.96], [-0.0, -19.58, 7.09], [-0.0, -8.2, 7.97], [-0.01, -2.91, 8.35], [5.02, -10.69, 9.27], [-2.51, -7.39, 9.07], [-0.0, -5.53, 9.89], [-2.51, -3.62, 10.28], [-0.0, -1.59, 11.04], [-0.0, -8.21, 11.08], [-2.51, -6.21, 11.71], [5.01, -10.86, 12.36], [-2.51, -8.87, 13.0], [0.0, -5.58, 13.01], [-2.51, -3.59, 13.65], [0.0, -1.66, 14.32], [0.0, -9.6, 14.96], [-2.51, -6.31, 14.97], [0.0, -4.32, 15.61], [-2.51, -8.96, 16.26], [0.0, -6.97, 16.9], [-2.51, -3.68, 16.91], [0.0, -1.69, 17.55], [0.0, -9.69, 18.22], [-2.51, -7.7, 18.87], [0.0, -4.41, 18.87], [5.01, -12.35, 19.52], [0.0, -7.07, 20.17], [-2.51, -5.08, 20.81], [0.0, -1.79, 20.82], [0.0, -9.72, 21.46], [-2.51, -7.79, 22.13], [0.0, -5.8, 22.77], [5.01, -12.44, 22.78], [0.0, -0.52, 23.42], [-2.5, -5.14, 24.09], [0.05, -3.13, 24.72], [-0.0, -9.8, 24.66], [-2.52, -7.8, 25.47], [-0.02, -5.92, 25.82], [-2.56, -3.86, 26.76], [-0.04, -0.5, 26.7], [0.09, -8.48, 27.15], [-0.03, -3.16, 27.89], [4.83, -11.06, 28.85], [-2.2, -8.54, 28.87], [0.01, -5.92, 28.89], [-2.5, -15.54, 6.83], [-5.02, -12.7, 6.96], [-2.51, -9.65, 7.09], [5.01, -8.2, 7.97], [-2.51, -12.83, 8.35], [-5.0, -10.69, 9.27], [2.5, -7.39, 9.07], [-2.51, -15.46, 9.89], [2.5, -3.62, 10.28], [-2.51, -11.51, 11.04], [5.01, -8.21, 11.08], [2.51, -6.21, 11.71], [-5.01, -10.86, 12.36], [2.51, -8.87, 13.0], [-2.51, -15.51, 13.01], [2.51, -3.59, 13.65], [-2.51, -11.59, 14.32], [5.01, -9.6, 14.96], [2.51, -6.31, 14.97], [-2.51, -14.24, 15.61], [2.51, -8.96, 16.26], [5.01, -6.97, 16.9], [2.51, -3.68, 16.91], [-2.51, -11.62, 17.55], [5.01, -9.69, 18.22], [2.51, -7.7, 18.87], [-2.51, -14.34, 18.87], [-5.01, -12.35, 19.52], [5.01, -7.07, 20.17], [2.51, -5.08, 20.81], [-2.51, -11.71, 20.82], [5.01, -9.72, 21.46], [2.51, -7.79, 22.13], [-2.51, -15.73, 22.77], [-5.01, -12.44, 22.78], [-2.51, -10.45, 23.42], [2.52, -5.08, 24.2], [-2.5, -13.11, 24.61], [5.01, -9.78, 24.66], [2.5, -7.79, 25.48], [-2.5, -15.96, 25.76], [2.63, -4.07, 27.15], [-2.56, -10.57, 26.67], [5.03, -8.49, 27.21], [-2.48, -12.94, 28.5], [-5.14, -11.17, 28.97], [2.48, -8.25, 28.92], [-2.46, -16.01, 29.0], [2.51, -15.54, 6.83], [-0.01, -12.7, 6.96], [2.5, -9.65, 7.09], [-5.01, -8.2, 7.97], [2.5, -12.83, 8.35], [0.01, -10.69, 9.27], [-0.0, -17.32, 9.07], [2.5, -15.46, 9.89], [-0.0, -13.55, 10.28], [2.51, -11.51, 11.04], [-5.01, -8.21, 11.08], [0.0, -16.14, 11.71], [0.0, -10.86, 12.36], [0.0, -18.8, 13.0], [2.51, -15.51, 13.01], [0.0, -13.52, 13.65], [2.51, -11.59, 14.32], [-5.01, -9.6, 14.96], [0.0, -16.23, 14.97], [2.51, -14.24, 15.61], [0.0, -18.89, 16.26], [-5.01, -6.97, 16.9], [0.0, -13.61, 16.91], [2.51, -11.62, 17.55], [-5.01, -9.69, 18.22], [0.0, -17.63, 18.87], [2.51, -14.34, 18.87], [0.0, -12.35, 19.52], [-5.01, -7.07, 20.17], [0.0, -15.0, 20.81], [2.51, -11.71, 20.82], [-5.01, -9.72, 21.46], [0.0, -17.72, 22.13], [2.51, -15.73, 22.77], [0.0, -12.44, 22.78], [2.51, -10.45, 23.42], [-0.04, -15.06, 24.13], [2.4, -13.09, 24.77], [-5.01, -9.83, 24.69], [0.04, -17.76, 25.41], [2.42, -15.84, 25.89], [-0.13, -13.99, 27.04], [2.54, -10.53, 26.59], [-4.93, -8.59, 27.23], [2.43, -13.24, 27.92], [0.2, -11.13, 28.66], [0.14, -18.01, 28.82], [-4.33, -6.12, 28.78], [1.18, -9.31, 43.57], [0.77, -12.07, 42.5], [3.71, -12.63, 41.29], [2.45, -10.98, 40.13], [2.03, -13.73, 38.93], [2.45, -10.98, 37.81], [1.19, -9.32, 36.69], [0.77, -12.08, 35.57], [3.58, -12.7, 34.35], [2.36, -11.08, 33.18], [1.92, -13.54, 30.7], [2.46, -10.73, 30.94], [-1.32, -6.0, 43.57], [-1.73, -8.76, 42.5], [1.2, -9.32, 41.29], [-0.06, -7.67, 40.13], [-0.48, -10.42, 38.93], [-0.06, -7.67, 37.81], [-1.31, -6.01, 36.69], [-1.75, -8.78, 35.59], [1.25, -9.38, 34.39], [-0.08, -7.7, 33.37], [-0.51, -10.41, 32.15], [-0.06, -7.75, 31.09], [3.69, -12.62, 43.57], [3.28, -15.38, 42.5], [-1.3, -6.01, 41.29], [-2.56, -4.36, 40.13], [-2.98, -7.12, 38.93], [-2.56, -4.36, 37.81], [3.7, -12.63, 36.69], [3.27, -15.37, 35.57], [-1.39, -6.01, 34.39], [-2.55, -4.32, 33.22], [-3.0, -7.12, 32.2], [-2.46, -4.4, 30.86], [4.52, -7.11, 43.57], [4.11, -9.87, 42.5], [7.05, -10.42, 41.29], [5.79, -8.77, 40.13], [5.37, -11.53, 38.93], [5.79, -8.77, 37.81], [4.53, -7.12, 36.69], [4.16, -9.9, 35.58], [-0.22, -0.8, 34.25], [5.92, -8.86, 33.4], [5.28, -11.47, 32.21], [5.77, -8.77, 31.1], [2.02, -3.8, 43.57], [1.61, -6.56, 42.5], [4.54, -7.11, 41.29], [3.28, -5.46, 40.13], [2.86, -8.22, 38.93], [3.28, -5.46, 37.81], [2.03, -3.81, 36.69], [1.57, -6.51, 35.59], [4.54, -7.11, 34.38], [3.18, -5.32, 33.39], [2.89, -8.18, 32.31], [3.2, -5.49, 31.11], [7.03, -10.42, 43.57], [-0.9, -3.25, 42.5], [2.04, -3.8, 41.29], [0.78, -2.15, 40.13], [0.36, -4.91, 38.93], [0.78, -2.15, 37.81], [7.04, -10.42, 36.69], [-0.92, -3.27, 35.6], [1.74, -3.46, 34.19], [0.74, -2.17, 31.89], [0.38, -5.06, 32.23], [-0.58, -3.09, 30.18], [-2.16, -11.52, 43.57], [-2.57, -14.28, 42.5], [0.37, -14.83, 41.29], [-0.89, -13.18, 40.13], [-1.31, -15.94, 38.93], [-0.89, -13.18, 37.81], [-2.15, -11.53, 36.69], [-2.57, -14.28, 35.57], [0.28, -14.71, 34.36], [-0.87, -13.18, 32.93], [-1.32, -15.97, 32.22], [-1.11, -13.25, 30.51], [-4.66, -8.21, 43.57], [-5.07, -10.97, 42.5], [-2.14, -11.52, 41.29], [-3.4, -9.87, 40.13], [-3.82, -12.63, 38.93], [-3.4, -9.87, 37.81], [-4.65, -8.22, 36.69], [-5.05, -10.97, 35.61], [-2.04, -11.63, 34.34], [-3.4, -9.93, 33.38], [-3.77, -12.65, 32.04], [-3.41, -9.85, 31.12], [0.35, -14.83, 43.57], [-0.06, -17.59, 42.5], [-4.64, -8.21, 41.29], [1.61, -16.49, 40.13], [-6.32, -9.32, 38.93], [1.61, -16.49, 37.81], [0.36, -14.84, 36.69], [-0.04, -17.6, 35.59], [-4.69, -8.16, 34.37], [1.61, -16.31, 33.31], [-6.28, -9.25, 32.2], [1.53, -16.48, 31.07]], "largest_force_eV_per_A": 0.072}, "notes_on_the_results": {"warnings": ["The Fermi level has reached r²SCAN's own conduction band, whose carriers hold it back, so the barriers are less sure. The edges are read just behind the relaxed atoms.", "A negative barrier's size isn't reliable, since the edges were corrected after the charge had settled, and the k-mesh misses the band's extremum. It means that there is little or no barrier, and that the other is about the gap.", "The joined cell has rearranged, moving an atom of Si in YSi₂ by 1.8 Å, and another search could end elsewhere."]}, "run_times": ["structure search with the learned potential PET-MAD and D3 (252 atoms): 629 s on 16 vCPUs (AMD EPYC).", "r²SCAN+rVV10 potentials and edges of a bulk crystal in our DFT code (8 atoms): 5 s on 16 vCPUs (AMD EPYC).", "HSE06 band edges of a bulk crystal in our DFT code (8 atoms): 8 s on 16 vCPUs (Intel Xeon).", "r²SCAN+rVV10 relaxation of a slab in our DFT code, 5 runs (108 to 252 atoms): 84 to 1,002 s each on 16 vCPUs (AMD EPYC).", "r²SCAN+rVV10 single point of a slab in our DFT code, 2 runs (252 atoms): 624 to 903 s each on 60 vCPUs (Intel Xeon).", "r²SCAN+rVV10 single point of a slab in our DFT code, 3 runs (108 to 144 atoms): 118 to 316 s each on 16 vCPUs (AMD EPYC)."]}